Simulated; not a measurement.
{"property": "local vibrational modes of a defect", "host": "silicon", "formula": "Si", "defect": "Al on a site of Si paired with an interstitial O", "symbol": "Al_Si–O_i", "charge": "+1", "space_group_of_the_host": "Fd-3m", "series": ["Local modes of an interstitial O paired with another defect, in silicon", "Local modes of Al_Si–O_i in silicon, by charge", "Local modes of Al_Si–O_i(+1) across hosts"], "method": "Every value is calculated by DFT, and not measured, in the plane-wave PAW program VASP 6.6.1, and is in the meta-GGA r²SCAN unless it's under another method's name. The cell has 216 sites, on the lattice of r²SCAN in our DFT code, with one mean-value k-point, a cutoff of 500 eV and the PAW files Al, O_GW_new and Si. Its charge has a uniform background, and its forces no correction for that. Each run began with a rough one in PBEsol, from neutral atoms, whose mismatch in charge can set off a BRMIX warning there. The form and spin that it starts from were the lowest at this charge in HSE06, in a search of many sites, shapes and spins in our DFT code, on an earlier build, in which this charge is stable for some Fermi levels. That leaves out states whose carrier spreads into the host's bands. Such a search misses a lower form in about 4% of cases. r²SCAN relaxed that start, and moved each light atom (O#1 and Al#2) by ±0.02 Å along three axes. The other force constants began as the perfect supercell's in r²SCAN, with guessed springs for new bonds. Those that a local mode needs were then calculated, by further moves along it, until at least 95% of it lay along calculated moves. That analysis is by our own code. To compare methods, r²SCAN, the screened hybrid HSE06 and the GGAs PBEsol and RPBE were each set to relax the defect in a cell of 64 sites with one k-point, and to move it there along the highest of those modes, up to three (only the highest of a degenerate set), allowing for a small change in their shape. All keep that one lattice. Each method's own would change its values. There is no dispersion term, spin–orbit coupling, temperature or zero-point expansion of the lattice.", "lab_check": "For modes of heavier atoms, r²SCAN passed a check against 45 measured lines in semiconductors, with none in an oxide. It found no mode for one. Its harmonic values of the rest were 2.0% off on average and 9% at worst, and its changes between defects in one host were 8% off, with the right sign in 269 of the 270 that were over 3%. HSE06 was about 2% off, and PBEsol and RPBE 3 to 4% too low. Over both H and heavier atoms, 45 isotope shifts were 4.6% off. Most of the measured lines were read in abstracts, reviews and tables, and no mode in a gap of the host's bands was among them.", "known_error": "In four defects in silicon, a 2×2×2 k-mesh changed the local modes in this cell by at most 1.3%. But it changed the two of H beside Pt by 6% and 25%, and H beside Ag didn't converge on it, so a defect with a deep level and a soft bond can be much further off. Harder PAW files at 950 eV changed 115 defects' modes by 0.5% on average and 7% at most. Moving every atom changed three defects' by at most 0.2%. A mode near a band's edge can count as local in one cell and not in another, and one can be missed if it's weakly localised, above all in a gap, or if it lies mostly on a displaced neighbour. Under 1,000 cm⁻¹ HSE06's values, which come from its forces, are now and then rough. ", "definitions": "A local mode here lies outside the perfect crystal's phonon bands (over 1% above their top, or in a gap and 2.5% clear of them), and has at least 30% of its kinetic energy on the light atoms and their neighbours. The defect's other atoms may have modes of their own, which are given apart, and only where they were calculated and lie over 2% above the bands. The point group is that of the atoms within about 3 Å of the defect, to 0.05 Å. Modes that it makes degenerate are given as one, at their mean, since the cell's shape and its k-points can split them, and can lower the point group too. Wavenumbers are harmonic unless they're called anharmonic, and are for each element's commonest isotope. Whether a mode shows in infrared absorption or Raman scattering isn't calculated. A light atom's force constants and own wavenumbers are with every other atom held, along its three principal axes, and aren't lines of a spectrum. Its quartiles are those of the wavenumbers among which its kinetic energy along that axis is shared once all atoms move. Inside the host's bands these are rough, since they rest mostly on the perfect crystal's force constants, and are no sharp lines. A small v is a vacancy.", "notes": ["In the search this charge was not stable in r²SCAN, so it may not occur in equilibrium."], "structure_in_r²SCAN": {"shape": "One O lies between the sites, with 1 Al at 1.79 Å and 2 Si at 1.81 Å. One Al lies 0.66 Å from a 4-fold site of Si, with 1 O at 1.79 Å and 4 Si at 2.34 to 2.89 Å. Those two atoms are 1.79 Å apart.", "point_group": "C2v", "atoms_Å": {"O#1": "0.000 0.000 0.000", "Al#2": "0.006 -0.005 1.793", "Si#3": "-1.228 1.235 -0.506", "Si#4": "1.235 -1.229 -0.507", "Si#5": "-1.530 -1.533 2.683", "Si#6": "1.538 1.534 2.678"}, "largest_force_left_eV/Å": 0.01}, "electrons_in_r²SCAN": {"net_spin_μB": 0, "least_gap_within_one_spin_at_the_k_point_eV": 0.97, "energies_of_other_net_spins_above_it_unrelaxed_with_64_sites_and_one_k_point_eV": {"2 μB": 1.05}}, "top_of_the_host's_phonon_bands_in_r²SCAN": "519 cm⁻¹, from the force constants of a perfect cell of 216 sites.", "local_modes": [{"r²SCAN_wavenumber_cm⁻¹": 661, "degeneracy": 1, "lies": "27% above the host's phonon bands", "motion": "It's shared by O#1 and Al#2.", "shares_of_its_kinetic_energy": {"O#1": 0.64, "Al#2": 0.33}, "moves_for_a_longest_of_1": {"O#1": "0.00 0.01 -1.00", "Al#2": "0.00 -0.01 0.55", "Si#3": "-0.03 0.03 0.03", "Si#4": "0.03 -0.03 0.03", "Si#5": "0.05 0.05 0.00", "Si#6": "-0.04 -0.04 0.00"}, "changes_of_bonds_with_those_moves": {"O#1–Al#2": 1.55, "O#1–Si#3": -0.26, "O#1–Si#4": -0.24, "Al#2–Si#5": -0.28, "Al#2–Si#6": -0.26, "Al#2–Si#4": 0.44, "Al#2–Si#3": 0.44}, "direction_of_O#1's_move": "1° from a ⟨100⟩ direction", "isotopes_in_r²SCAN": [{"change": "¹⁸O in place of ¹⁶O at O#1", "wavenumber_cm⁻¹": 637, "shift_cm⁻¹": -23.8}], "by_method_with_64_sites_and_one_k_point_cm⁻¹": {"r²SCAN": 664, "HSE06": 657, "PBEsol": 620, "RPBE": 622}, "methods'_range_as_%_of_their_mean": 6.8}, {"r²SCAN_wavenumber_cm⁻¹": 547, "degeneracy": 1, "lies": "5% above the host's phonon bands", "motion": "Al#2 moves to and fro between Si#5 and Si#6, lengthening one distance as it shortens the other: an asymmetric stretch.", "shares_of_its_kinetic_energy": {"Al#2": 0.45, "Si#5": 0.23, "Si#6": 0.22}, "moves_for_a_longest_of_1": {"O#1": "-0.07 -0.06 -0.02", "Al#2": "0.71 0.71 0.00", "Si#5": "-0.50 -0.49 0.01", "Si#6": "-0.48 -0.48 0.01"}, "changes_of_bonds_with_those_moves": {"Al#2–Si#5": 1.58, "Al#2–Si#6": -1.55}, "direction_of_Al#2's_move": "0° from a ⟨110⟩ direction", "by_method_with_64_sites_and_one_k_point_cm⁻¹": {"r²SCAN": 549, "HSE06": 550, "PBEsol": 528, "RPBE": 539}, "methods'_range_as_%_of_their_mean": 4.0}, {"r²SCAN_wavenumber_cm⁻¹": 537, "degeneracy": 1, "lies": "3% above the host's phonon bands", "shares_of_its_kinetic_energy": {"O#1": 0.61, "Si#4": 0.08, "Si#3": 0.07}, "moves_for_a_longest_of_1": {"O#1": "-0.71 0.71 0.01", "Si#3": "0.18 -0.17 0.09", "Si#4": "0.17 -0.18 -0.10", "Si#5": "-0.04 0.05 0.00", "Si#6": "-0.05 0.05 0.00"}, "changes_of_bonds_with_those_moves": {"O#1–Si#3": -1.22, "O#1–Si#4": 1.23, "Al#2–Si#4": 0.22, "Al#2–Si#3": -0.23}, "direction_of_O#1's_move": "0° from a ⟨110⟩ direction", "isotopes_in_r²SCAN": [{"change": "¹⁸O in place of ¹⁶O at O#1", "no_value": "It then mixes with other modes, or no longer counts as local."}], "by_method_with_64_sites_and_one_k_point_cm⁻¹": {"r²SCAN": 544, "HSE06": 559, "PBEsol": 540, "RPBE": 532}, "methods'_range_as_%_of_their_mean": 4.9}], "light_atoms_in_r²SCAN": [{"atom": "O#1", "neighbours_Å": {"Al#2": 1.793, "Si#3": 1.814, "Si#4": 1.815}, "principal_axes": [{"axis": "0.00 -0.01 1.00", "force_constant_eV/Å²": 18.3, "own_wavenumber_cm⁻¹": 558, "quartiles_cm⁻¹": [370, 660, 660]}, {"axis": "-0.71 0.71 0.01", "force_constant_eV/Å²": 13.2, "own_wavenumber_cm⁻¹": 474, "quartiles_cm⁻¹": [460, 540, 540]}, {"axis": "0.71 0.71 0.00", "force_constant_eV/Å²": 3.65, "own_wavenumber_cm⁻¹": 249, "quartiles_cm⁻¹": [200, 260, 260]}]}, {"atom": "Al#2", "neighbours_Å": {"O#1": 1.793, "Si#5": 2.342, "Si#6": 2.345, "Si#4": 2.881, "Si#3": 2.889}, "principal_axes": [{"axis": "0.05 0.05 -1.00", "force_constant_eV/Å²": 19.1, "own_wavenumber_cm⁻¹": 439, "quartiles_cm⁻¹": [150, 340, 660]}, {"axis": "0.71 0.70 0.07", "force_constant_eV/Å²": 17.6, "own_wavenumber_cm⁻¹": 421, "quartiles_cm⁻¹": [130, 480, 550]}, {"axis": "0.71 -0.71 0.00", "force_constant_eV/Å²": 1.31, "own_wavenumber_cm⁻¹": 115, "quartiles_cm⁻¹": [70, 70, 120]}]}], "bonds_by_method_with_64_sites_and_one_k_point_Å": {"O#1–Al#2": {"r²SCAN": 1.792, "HSE06": 1.795, "PBEsol": 1.811, "RPBE": 1.814}}, "host_crystal": {"primitive_cell_Å": ["0.0000 2.7221 -2.7221", "-2.7221 -2.7221 0.0000", "0.0000 2.7221 2.7221"], "supercell_matrices": {"216 sites": [[-3, -6, -3], [-3, 0, 3], [-3, 0, -3]], "64 sites": [[-2, -4, -2], [-2, 0, 2], [-2, 0, -2]]}}, "run_times": ["r²SCAN relaxation, force constants and local modes, in VASP, in the main cell (217 atoms): 5,606 s on 32 vCPUs (Intel Xeon).", "r²SCAN relaxation and displacements, in VASP, in the small cell (65 atoms): 487 s on 16 vCPUs (AMD EPYC).", "HSE06 relaxation and displacements, in VASP, in the small cell (65 atoms): 571 s on 16 vCPUs (AMD EPYC).", "PBEsol relaxation and displacements, in VASP, in the small cell (65 atoms): 191 s on 16 vCPUs (AMD EPYC).", "RPBE relaxation and displacements, in VASP, in the small cell (65 atoms): 174 s on 16 vCPUs (AMD EPYC).", "r²SCAN single point at another spin, in VASP, in the small cell (65 atoms): 96 s on 16 vCPUs (AMD EPYC)."]}